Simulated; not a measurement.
{"step": "NH3* + I* → NH2* + HI*", "face": "TiN(100)", "method": "r²SCAN+rVV10 single points in two plane-wave PAW programs, our DFT code and VASP 6.6.1 (at 600 eV, mostly on its GW or hard potentials, with real-space projectors and from a rough start in RPBE), on a saddle and the minima on its two sides, as rev-vdW-DF2 made them from a learned potential's path. They share the slab of 96 atoms, the k-mesh and the smearing. Both values are without spin, so that they can be compared. rev-vdW-DF2 found no moment at the saddle, though r²SCAN may have a lower, magnetic state. The minima needn't be the lowest states of the reactants and products, and a star marks what is adsorbed. This tests the programs, and says nothing of the functional's own error.", "bonded": {"before": "N to 1 Ti; I to 1 Ti", "top": "N to 1 Ti; I to 1 Ti", "after": "N to 1 Ti; I to 1 Ti"}, "top_above_the_minimum_before_it_eV": {"our DFT code": 2.515, "VASP": 2.506, "difference": "0.009 eV, 0.4% of their mean size"}, "top_above_the_minimum_after_it_eV": {"our DFT code": 0.007, "VASP": 0.006, "difference": "0.001 eV, of values near zero"}, "run_times": ["r²SCAN+rVV10 single point on a slab in our DFT code, with a search for lower electronic states, 3 runs (101 atoms): 163 to 318 s each on 16 vCPUs (AMD EPYC, Intel Xeon)."]}